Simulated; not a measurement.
{"series": "Thermal ALD from [RhCl(PF3)2]2 and Al(CH3)3", "what_changes": "the film or its face", "about": "These values are gathered from the members' own records, and the series may have further members that aren't given here. A pair of members is compared in the methods that have both. The methods disagree on it if two put it in opposite orders, each by more than any stated margin, and it's otherwise too close to tell if one is within that margin. Signs are counted likewise. A percentage is null where the mean size is within the margin. Agreement between methods doesn't show that they're right.", "quantities": [{"quantity": "the lowest temperature at which the precursor by itself goes on depositing its metal, or a carbide, nitride, oxide or phosphide of it, in K", "methods_and_checks": ["Our own mean-field simulations of thermal ALD on one face of the film, every 25 °C from 50 to 650 °C, with rate constants from plane-wave DFT: rev-vdW-DF2's structures and vibrations, and each functional's single points. Doses are 10 Pa of the precursor for 2 s and 100 Pa of each co-reactant for 10 s. optB88-vdW is close kin to rev-vdW-DF2, and RPBE has no dispersion, which can give a molecule a false barrier to landing. The model has only the film's own surface and buries free carbon only where a quantity says so, so it can miss the decomposition that ends a real window. It assumes that by-products never return, so that an uphill cycle can run, that a dose of Si or B limits itself, and that just one layer of a compound film can react in a cycle, and mixes freely. It also assumes that H and a co-reactant's own species don't crowd the precursor's, though in DFT's layers they do. Many windows rest on that, so a note gives rev-vdW-DF2's value with shared crowding where it differs. Each cycle has its own list of steps, whose choice can change a carbon-bearing precursor's growth hundreds of times, and decide whether there is any. A full layer can jam, since a step's products need their whole size in it, which can give a false lack of growth. Growth can be very sensitive to those sizes: making one residue 7% smaller cut one cycle's a hundredfold, and giving fragments that differ only in H their own sizes, in place of one, moved some onsets by over 200 K, in several functionals alike. Growth counts as the film's where it's near its composition, the precursor doesn't go on depositing with its residues, and no one foreign solid stays favoured, with over one atom a nm² of its foreign elements on the face, through all the doses (in unlimited growth, the precursor's) of the last cycle, or of most of the last ones where they swing. One usually is after some dose, so a real film may be impure. Growth doesn't count as self-limited where a longer dose of the precursor, or of a co-reactant with Al or Zn, was found to raise the deposit steeply, to several layers. All four functionals put every checked deposition from a halide, a carbonyl or RuO4 too far uphill, by about half of its enthalpy's mean size, so a lack of growth, or etching, may be false even where they agree. This model missed our pass mark against published processes (70% of each outcome right, and temperatures within 50 K, better than guessing their median and 75% in order). So did an earlier version, whose cases guided its changes. It ran at its own doses, on flat faces, and is fitted to no case, but wasn't built blind to any. Growth counted, self-limited or not, at any temperature that the paper tried, unless one foreign solid stayed favoured. The figures are rev-vdW-DF2's. Its new cases are too few for a pass. Of 6 processes that grew the metal, it grew it in 3, but all of those are just old cases with one more dose. In 6 that grew an oxide or a nitride, it grew no metal, but nothing else either. For 7 precursors, its temperatures of decomposition were a mean 219 K from the published ones (42% of the absolute temperature; +162 K with its sign), or 120 K (23%; +40 K) if their carbon can become graphite, against 85 K for guessing their median. Many of the published ones are only upper bounds, and one is disputed. On the old cases, which are no test of the changes, it grew the metal in 19 of the 24 that did (RPBE in 4, and rev-vdW-DF2 in 2 if every adsorbate crowds every other), and wrongly in 3 of the 11 that didn't. It was off by 78 K (16%; +58 K) in 18 lowest reported temperatures of growth, against 47 K for guessing, and by 267 K (50%; +255 K) in 8 of decomposition, or 126 K (24%; +37 K) with graphite, against 86 K. Temperatures outside 50 to 650 °C count as those ends, and without graphite 9 of the 15 precursors didn't decompose below 650 °C. Most of the processes that grew the metal burn the ligands of Ru, Rh or Ir, and none confirms the model's growth from a chloride, or of a silicide or an aluminide. The model also missed our pass mark on published processes for Co, Cu, Ni, Pt, W and four nitrides, with no silicide or aluminide among them. They were listed beforehand, but the model was then changed after runs on closely related cycles, and a few weren't calculated. In rev-vdW-DF2 it grew the metal in 13 of 15 that did (7 if every adsorbate crowds every other, and 4 in RPBE), though two of those were only a Cu precursor's own decomposition. The count stayed at 13 until more of nitrogen's steps were added, which made it 14, but that came after these results had been seen, so the gain is no test. It grew the metal in just 2 of 12 more that had been set aside as poorer tests. It grew a conducting nitride in 2 of 10 that did, and only from 450 °C. Of 28 that gave an oxide, another nitride or nothing, it wrongly grew the conductor in 11 (4 with that crowding), and nothing in 14. With O₂ or O₃ as the only co-reactant, all 12 processes of Co, Cu, Ni and W really gave oxides, but it gave the metal in 7. It was off by a mean 122 K (23% of the absolute temperature; +89 K with its sign) in 11 lowest reported temperatures of growth, most of all on the nitrides, against 79 K for guessing their median. In 11 temperatures of decomposition, many only bounds and none on Cu or Ni, it was off by 264 K (51%; +264 K), or 135 K (26%; +84 K) with graphite, against 66 K. Those figures count as 650 °C the 2 that didn't grow below that, and the 7 that didn't decompose (1 with graphite)."], "members": [{"member": "Rh(100)", "rev-vdW-DF2": 623.0, "r²SCAN+rVV10": 698.0, "optB88-vdW": 648.0, "RPBE": 598.0}, {"member": "Rh(111)", "note": "RhCl3 (which is assumed to be as volatile as RhI3) leaves as fast as its vapour pressure in the model allows at 550 to 625 °C in r²SCAN+rVV10; 525 °C in optB88-vdW. That rate is an upper bound, and the pressure can be several powers of ten off, so any etching, onset or end of growth there is unsure.", "rev-vdW-DF2": 648.0, "r²SCAN+rVV10": 698.0, "optB88-vdW": 623.0, "RPBE": 548.0}, {"member": "Rh(211)", "note": "In the model all sites are alike, and each fragment and top has the best place that was found, so on this face every site can act as the step's edge, and the terraces have no paths of their own. RhCl3 (which is assumed to be as volatile as RhI3) leaves as fast as its vapour pressure in the model allows at 550 to 625 °C in r²SCAN+rVV10; 525 to 550 °C in optB88-vdW. That rate is an upper bound, and the pressure can be several powers of ten off, so any etching, onset or end of growth there is unsure.", "rev-vdW-DF2": 573.0, "r²SCAN+rVV10": 648.0, "optB88-vdW": 573.0, "RPBE": 523.0}, {"member": "RhAl(110)", "note": "Any metal from the precursor by itself grows at this compound face's rates, though it would soon cover the face, so such growth may be false.", "rev-vdW-DF2": 673.0, "r²SCAN+rVV10": 748.0, "optB88-vdW": 673.0, "RPBE": 673.0}], "agreement": {"margin": 25.0, "all methods but RPBE": {"on_each_member's_sign": {"agree": 4, "disagree": 0}, "on_each_pair's_order": {"agree": 3, "disagree": 0, "too_close_to_tell": 3}}, "all methods": {"on_each_member's_sign": {"agree": 4, "disagree": 0}, "on_each_pair's_order": {"agree": 2, "disagree": 0, "too_close_to_tell": 4}}, "r²SCAN+rVV10 against rev-vdW-DF2": {"on_each_member's_sign": {"agree": 4, "disagree": 0}, "on_each_pair's_order": {"agree": 4, "disagree": 0, "too_close_to_tell": 2}, "mean_difference": 68.8, "mean_absolute_difference_as_percent_of_the_mean_size": 10.9, "mean_absolute_difference_in_changes_between_members_as_percent_of_their_mean_size": 23.1}, "optB88-vdW against rev-vdW-DF2": {"on_each_member's_sign": {"agree": 4, "disagree": 0}, "on_each_pair's_order": {"agree": 3, "disagree": 0, "too_close_to_tell": 3}, "mean_difference": 0.0, "mean_absolute_difference_as_percent_of_the_mean_size": 2.0, "mean_absolute_difference_in_changes_between_members_as_percent_of_their_mean_size": 46.2}, "RPBE against rev-vdW-DF2": {"on_each_member's_sign": {"agree": 4, "disagree": 0}, "on_each_pair's_order": {"agree": 3, "disagree": 0, "too_close_to_tell": 3}, "mean_difference": -43.8, "mean_absolute_difference_as_percent_of_the_mean_size": 7.0, "mean_absolute_difference_in_changes_between_members_as_percent_of_their_mean_size": 100.0}}}, {"quantity": "the width of the film's window of self-limited growth up to 400 °C, in K (25 for each temperature in it)", "methods_and_checks": ["Our own mean-field simulations of thermal ALD on one face of the film, every 25 °C from 50 to 650 °C, with rate constants from plane-wave DFT: rev-vdW-DF2's structures and vibrations, and each functional's single points. Doses are 10 Pa of the precursor for 2 s and 100 Pa of each co-reactant for 10 s. optB88-vdW is close kin to rev-vdW-DF2, and RPBE has no dispersion, which can give a molecule a false barrier to landing. The model has only the film's own surface and buries free carbon only where a quantity says so, so it can miss the decomposition that ends a real window. It assumes that by-products never return, so that an uphill cycle can run, that a dose of Si or B limits itself, and that just one layer of a compound film can react in a cycle, and mixes freely. It also assumes that H and a co-reactant's own species don't crowd the precursor's, though in DFT's layers they do. Many windows rest on that, so a note gives rev-vdW-DF2's value with shared crowding where it differs. Each cycle has its own list of steps, whose choice can change a carbon-bearing precursor's growth hundreds of times, and decide whether there is any. A full layer can jam, since a step's products need their whole size in it, which can give a false lack of growth. Growth can be very sensitive to those sizes: making one residue 7% smaller cut one cycle's a hundredfold, and giving fragments that differ only in H their own sizes, in place of one, moved some onsets by over 200 K, in several functionals alike. Growth counts as the film's where it's near its composition, the precursor doesn't go on depositing with its residues, and no one foreign solid stays favoured, with over one atom a nm² of its foreign elements on the face, through all the doses (in unlimited growth, the precursor's) of the last cycle, or of most of the last ones where they swing. One usually is after some dose, so a real film may be impure. Growth doesn't count as self-limited where a longer dose of the precursor, or of a co-reactant with Al or Zn, was found to raise the deposit steeply, to several layers. All four functionals put every checked deposition from a halide, a carbonyl or RuO4 too far uphill, by about half of its enthalpy's mean size, so a lack of growth, or etching, may be false even where they agree. This model missed our pass mark against published processes (70% of each outcome right, and temperatures within 50 K, better than guessing their median and 75% in order). So did an earlier version, whose cases guided its changes. It ran at its own doses, on flat faces, and is fitted to no case, but wasn't built blind to any. Growth counted, self-limited or not, at any temperature that the paper tried, unless one foreign solid stayed favoured. The figures are rev-vdW-DF2's. Its new cases are too few for a pass. Of 6 processes that grew the metal, it grew it in 3, but all of those are just old cases with one more dose. In 6 that grew an oxide or a nitride, it grew no metal, but nothing else either. For 7 precursors, its temperatures of decomposition were a mean 219 K from the published ones (42% of the absolute temperature; +162 K with its sign), or 120 K (23%; +40 K) if their carbon can become graphite, against 85 K for guessing their median. Many of the published ones are only upper bounds, and one is disputed. On the old cases, which are no test of the changes, it grew the metal in 19 of the 24 that did (RPBE in 4, and rev-vdW-DF2 in 2 if every adsorbate crowds every other), and wrongly in 3 of the 11 that didn't. It was off by 78 K (16%; +58 K) in 18 lowest reported temperatures of growth, against 47 K for guessing, and by 267 K (50%; +255 K) in 8 of decomposition, or 126 K (24%; +37 K) with graphite, against 86 K. Temperatures outside 50 to 650 °C count as those ends, and without graphite 9 of the 15 precursors didn't decompose below 650 °C. Most of the processes that grew the metal burn the ligands of Ru, Rh or Ir, and none confirms the model's growth from a chloride, or of a silicide or an aluminide. The model also missed our pass mark on published processes for Co, Cu, Ni, Pt, W and four nitrides, with no silicide or aluminide among them. They were listed beforehand, but the model was then changed after runs on closely related cycles, and a few weren't calculated. In rev-vdW-DF2 it grew the metal in 13 of 15 that did (7 if every adsorbate crowds every other, and 4 in RPBE), though two of those were only a Cu precursor's own decomposition. The count stayed at 13 until more of nitrogen's steps were added, which made it 14, but that came after these results had been seen, so the gain is no test. It grew the metal in just 2 of 12 more that had been set aside as poorer tests. It grew a conducting nitride in 2 of 10 that did, and only from 450 °C. Of 28 that gave an oxide, another nitride or nothing, it wrongly grew the conductor in 11 (4 with that crowding), and nothing in 14. With O₂ or O₃ as the only co-reactant, all 12 processes of Co, Cu, Ni and W really gave oxides, but it gave the metal in 7. It was off by a mean 122 K (23% of the absolute temperature; +89 K with its sign) in 11 lowest reported temperatures of growth, most of all on the nitrides, against 79 K for guessing their median. In 11 temperatures of decomposition, many only bounds and none on Cu or Ni, it was off by 264 K (51%; +264 K), or 135 K (26%; +84 K) with graphite, against 66 K. Those figures count as 650 °C the 2 that didn't grow below that, and the 7 that didn't decompose (1 with graphite)."], "members": [{"member": "Rh(100)", "note": "Near or below the simulated amounts of C*, DFT's layers rebuild the face or react, so their saturation is unsure, and a real face may go on reacting.", "rev-vdW-DF2": 0.0, "r²SCAN+rVV10": 0.0, "optB88-vdW": 0.0, "RPBE": 0.0}, {"member": "Rh(111)", "note": "AlCl or RhCl3 (which is assumed to be as volatile as RhI3) leaves as fast as its vapour pressure in the model allows at 300 to 400 and 550 to 625 °C in r²SCAN+rVV10; 525 °C in optB88-vdW. That rate is an upper bound, and the pressure can be several powers of ten off, so any etching, onset or end of growth there is unsure. At 275 to 350 °C in rev-vdW-DF2; 325 to 350 °C in r²SCAN+rVV10; 250 to 375 °C in optB88-vdW; 250 to 300 °C in RPBE growth counts as unlimited only because it's over 30 atoms a nm². It may be saturated, since one layer of Al can reduce about 70 of a monohalide. At 250 °C in rev-vdW-DF2; 250 and 300 to 375 °C in r²SCAN+rVV10; 250 °C in optB88-vdW; 125 to 175 °C in RPBE the cycles don't settle, but swing, and their mean is given. Such swings need the model's uniform layer, and may not be real. Near or below the simulated amounts of CHC*, DFT's layers rebuild the face or react, so their saturation is unsure, and a real face may go on reacting.", "rev-vdW-DF2": 0.0, "r²SCAN+rVV10": 0.0, "optB88-vdW": 0.0, "RPBE": 0.0}, {"member": "Rh(211)", "note": "In the model all sites are alike, and each fragment and top has the best place that was found, so on this face every site can act as the step's edge, and the terraces have no paths of their own. RhCl3 (which is assumed to be as volatile as RhI3) leaves as fast as its vapour pressure in the model allows at 550 to 625 °C in r²SCAN+rVV10; 525 to 550 °C in optB88-vdW. That rate is an upper bound, and the pressure can be several powers of ten off, so any etching, onset or end of growth there is unsure. At 300 to 325 °C in optB88-vdW growth counts as unlimited only because it's over 30 atoms a nm². It may be saturated, since one layer of Al can reduce about 70 of a monohalide. At 200 °C in optB88-vdW, where no growth is given, Rh starts to deposit within 200 more cycles, though perhaps not as the pure film. A functional was run so long at one temperature at most, so growth may start late at others too. At 225 to 300 °C in optB88-vdW; 250 to 350 °C in RPBE the cycles don't settle, but swing, and their mean is given. Such swings need the model's uniform layer, and may not be real. Near or below the simulated amounts of C*, DFT's layers rebuild the face or react, so their saturation is unsure, and a real face may go on reacting.", "rev-vdW-DF2": 0.0, "r²SCAN+rVV10": 0.0, "optB88-vdW": 0.0, "RPBE": 0.0}, {"member": "RhAl(110)", "note": "Any metal from the precursor by itself grows at this compound face's rates, though it would soon cover the face, so such growth may be false. AlF3 leaves as fast as its vapour pressure in the model allows at 500 °C in r²SCAN+rVV10. That rate is an upper bound, and the pressure can be several powers of ten off, so any etching, onset or end of growth there is unsure. In rev-vdW-DF2 at 350 to 400 °C a dose converts or removes nearly all of the main solid in the one layer within reach, so with a deeper reach it might go on.", "rev-vdW-DF2": 0.0, "r²SCAN+rVV10": 0.0, "optB88-vdW": 0.0, "RPBE": 0.0}], "agreement": {"margin": 25.0, "all methods but RPBE": {"on_each_member's_sign": {"agree": 0, "disagree": 0, "too_close_to_tell": 4}, "on_each_pair's_order": {"agree": 0, "disagree": 0, "too_close_to_tell": 6}}, "all methods": {"on_each_member's_sign": {"agree": 0, "disagree": 0, "too_close_to_tell": 4}, "on_each_pair's_order": {"agree": 0, "disagree": 0, "too_close_to_tell": 6}}, "r²SCAN+rVV10 against rev-vdW-DF2": {"on_each_member's_sign": {"agree": 0, "disagree": 0, "too_close_to_tell": 4}, "on_each_pair's_order": {"agree": 0, "disagree": 0, "too_close_to_tell": 6}, "mean_difference": 0.0, "mean_absolute_difference_as_percent_of_the_mean_size": null, "mean_absolute_difference_in_changes_between_members_as_percent_of_their_mean_size": null}, "optB88-vdW against rev-vdW-DF2": {"on_each_member's_sign": {"agree": 0, "disagree": 0, "too_close_to_tell": 4}, "on_each_pair's_order": {"agree": 0, "disagree": 0, "too_close_to_tell": 6}, "mean_difference": 0.0, "mean_absolute_difference_as_percent_of_the_mean_size": null, "mean_absolute_difference_in_changes_between_members_as_percent_of_their_mean_size": null}, "RPBE against rev-vdW-DF2": {"on_each_member's_sign": {"agree": 0, "disagree": 0, "too_close_to_tell": 4}, "on_each_pair's_order": {"agree": 0, "disagree": 0, "too_close_to_tell": 6}, "mean_difference": 0.0, "mean_absolute_difference_as_percent_of_the_mean_size": null, "mean_absolute_difference_in_changes_between_members_as_percent_of_their_mean_size": null}}}]}